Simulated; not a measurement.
{"formula": "Na2ZrBr6", "space_group": "P-31m", "property": "orbital make-up of the electronic states", "method": {"name": "r²SCAN+rVV10, with Löwdin's projections of the states", "program": "our DFT code", "known_error": "In our tests on 61 crystals, our DFT code and VASP agreed within 0.05 eV on a centre and 1 point on a share nine times in ten, but another choice of orbitals often changes a share by 10 to 60% of itself, and typically moves a centre by 0.1 eV, or by 0.3 for an early metal's d and 0.7 for a metal's p."}, "notes": ["Our DFT code projects the states on free atoms' orbitals, made orthogonal by Löwdin's method, and our own script averages over energy, so counts and shares are approximate.", "A shell's centre is the mean energy of the middle 80% of its filled states, over all its element's atoms, and its marks are the means around their 10% and 90% points. Its count includes its share of the bonds, so a formally empty shell has one too.", "Energies are from the valence-band top, and states are counted down to −17 eV. A shell may have gaps between its marks, so its centre is a mean and needn't be a level. Weight in a distant band can pull a mark far out, and the centre too.", "The shares of the highest filled and the lowest empty state are means over any states that are degenerate with them. Those within 0.3 eV can differ, since a flatter band nearby can outweigh that state.", "The rest of the states lies in shells that aren't named, such as most elements' outer s, or in no orbital, as between the atoms. Most metals' empty p shells aren't projected on, so their neighbours' counts and shares take in part of that weight.", "These states are calculated without spin–orbit coupling, which would split Br 4p.", "The remaining notes are on the crystal's structure and ground state.", "The gap of a halide in r²SCAN+rVV10 is typically 25 to 35% too narrow, by our tests."], "values": {"filled_shells": {"Zr 4d": {"electrons_per_atom": 2.5, "centre_eV": null, "lower_mark_eV": null, "upper_mark_eV": -1.6}, "Br 4p": {"electrons_per_atom": 5.4, "centre_eV": -1.37, "lower_mark_eV": -2.6, "upper_mark_eV": -0.3}}, "shares_within_0.3_eV_of_the_valence_band_top_percent": {"Br 4p": 99, "the rest": 1}, "shares_within_0.3_eV_of_the_conduction_band_bottom_percent": {"Zr 4d": 79, "Br 4p": 17, "the rest": 4}, "shares_of_the_highest_filled_state_percent": {"Br 4p": 99, "the rest": 1}, "shares_of_the_lowest_empty_state_percent": {"Zr 4d": 82, "Br 4p": 12, "the rest": 6}}, "structure": {"cell": {"a": 7.079, "c": 6.291}, "sites": [["Na", "2c", "1/3", "2/3", 0], ["Zr", "1a", 0, 0, 0], ["Br", "6k", 0.3031, 0, 0.2453]], "relaxed_in": "r²SCAN+rVV10", "starting_structure": "a guess, made by putting other elements into another crystal's structure, and relaxing or resizing it with learned potentials"}, "ground_state": {"method": "r²SCAN+rVV10", "program": "our DFT code", "energy_above_hull_meV_per_atom": 0, "magnetic_order": "none"}, "notes_on_the_results": {"notes": ["Part of Zr 4d lies far down, among the s bands, which pull its lower mark down to −9.3 eV, and can pull its centre too, which comes out at −2.57 eV, so neither is given as a value."]}, "run_times": {"this_property": ["Our DFT code, r²SCAN+rVV10 single point with density of states (9 atoms, 4×4×4 k-mesh, 9×9×9 k-mesh for the density of states): 13 s on 16 vCPUs (Intel Xeon)."]}}